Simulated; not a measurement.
{"property": "nucleation of a metal on a surface: a small cluster, flat against heaped", "metal": "Au", "atoms": 6, "substrate": "Cu(100)", "series": ["Au clusters on Cu(100), by the number of atoms", "Clusters of 6 atoms on Cu(100), by the metal", "Clusters of 6 Au atoms, by the substrate"], "slab": "The slab was cut from the bulk crystal, and its lowest 32 atoms are held. Its cell has 80 atoms.", "method": "Plane-wave PAW DFT, with a dipole correction, a 3×3 k-mesh and 0.15 eV of Gaussian smearing, from which the energies are extrapolated to none. r²SCAN+rVV10 (cutoff 450 eV) chose the structures. RPBE (420 eV) and PBEsol (420 eV) relaxed those again wherever they give a value, with no wider search. Each of these has its own lattice constant. In the DFT code each final energy had a search for lower electronic states with collinear spins, which doesn't try every magnetic order. There is no spin–orbit, zero-point or thermal term, and no vibrations were calculated. The free atom is in each method's lowest state, which needn't be the real atom's.", "search": "The learned potentials PET-MAD-S v1.6.0 and PET-OMat-S v1.0.0 (with D3) relaxed 240 random, grown and altered starts, and any that split or came within 4.3 Å of its periodic image was dropped. r²SCAN+rVV10 at 450 eV on a 2×2 k-mesh shifted off Γ began to relax 20 of their low structures, and went on with 7, of which 3 had the full settings. A potential also chose some of the relaxations' steps, but every structure here ends on DFT's own forces (at most 0.06 eV/Å, or 0.08 in the other relaxed methods).", "definitions": "A cluster is heaped if an atom sits on top of others, or stands over 1.2 Å above one and clearly further from the slab, so an upright one counts. Any other is called flat, and can be tilted, puckered or even three-dimensional. Either may be a saddle. One under which a bond of the slab has parted counts apart, as reacted. Reactions, alloying and defects weren't searched for. But for their difference, the energies are of the lower of flat and heaped, and a positive binding is a gain.", "known_errors": "This method missed our own marks against measurements. In r²SCAN+rVV10, dimers' binding on metals had a median error of 47% (0.09 eV; always guessing the measured median gives 34%), too strong in 6 of 14, with the right sign in 10 of 11 changes over 0.1 eV. Lone atoms' binding, nearly all on metals, had a median error of 26% (0.53 eV; always guessing the measured median gives 15%), too strong in 21 of 26, with the right sign in 48 of 62 changes over 0.1 eV. Whether the flat cluster of six is the lower gave the observed wetting in 50 of 59 pairs, and wrongly said 'wets' in 9 and 'does not wet' in 0, while guessing that metals alone are wetted gets 50. No nitride, silica or passivated face was among these. A search of twice the effort from another seed, on 25 random pairs of this sort, ended over 0.1 eV lower for 8 of 129 structures and as much higher for 1 (by at most 1.2 eV, or 11% of that one's binding against free atoms). It found 6 forms that the first hadn't, and missed 3. With a denser mesh (and a metal one layer thicker) or a wider sheet, the binding per atom of 12 clusters of four against free atoms moved by at most 0.09 eV (2%). Heaped less flat moved by at most 0.11 eV (10% of its mean size), but for one case whose new search missed the lowest heap, by 2.0 eV.", "doubts": ["Some of these results are doubtful; see the notes after them."], "energies_eV": {"heaped less flat, for the whole cluster (positive if flat is lower)": {"r²SCAN+rVV10": 0.93, "RPBE": 0.62, "PBEsol": 0.78}, "binding per atom, against lone adatoms": {"r²SCAN+rVV10": 0.14, "RPBE": 0.02, "PBEsol": 0.15}, "binding of the last atom, against a lone adatom": {"r²SCAN+rVV10": 0.15, "RPBE": -0.11, "PBEsol": 0.11}, "energy per atom over the bulk metal": {"r²SCAN+rVV10": -0.09, "RPBE": -0.23, "PBEsol": -0.07}, "binding per atom, against free atoms": {"r²SCAN+rVV10": 3.91, "RPBE": 2.68, "PBEsol": 3.8}, "binding against two clusters, of 4 and 2 atoms": {"r²SCAN+rVV10": 0.23, "RPBE": -0.06, "PBEsol": 0.18}, "binding against two clusters, of 3 and 3 atoms": {"r²SCAN+rVV10": 0.08, "RPBE": -0.22, "PBEsol": 0.0}}, "agreement_on_the_sign": {"heaped less flat, for the whole cluster (positive if flat is lower)": "all 3 methods agree", "binding per atom, against lone adatoms": "too close to tell, as a value is within 0.04 eV of zero"}, "structures_in_r²SCAN+rVV10": {"surface_cell_ang": [[10.07, 0.0], [0.0, 10.07]], "flat": {"shape": "planar", "raised_atoms": 0, "distances_between_neighbours_ang": [2.79, 2.79, 2.79, 2.79, 2.88, 2.88], "each_atom's_nearest_in_the_slab_ang": ["Cu 2.50, Cu 2.60, Cu 2.62, Cu 2.76", "Cu 2.50, Cu 2.60, Cu 2.62, Cu 2.76", "Cu 2.50, Cu 2.60, Cu 2.62, Cu 2.76", "Cu 2.50, Cu 2.60, Cu 2.62, Cu 2.76", "Cu 2.56, Cu 2.56, Cu 2.56, Cu 2.63", "Cu 2.56, Cu 2.56, Cu 2.56, Cu 2.63"], "heights_over_the_clean_slab's_highest_atom_but_H_ang": [1.89, 1.89, 1.89, 1.89, 1.89, 1.89], "largest_move_of_a_slab_atom_but_H_ang": 0.15, "bader_charge_e": -1.73, "atoms'_Hirshfeld_moments_muB": [0.0, 0.0, 0.0, 0.0, 0.0, 0.0], "moment_of_the_cell_muB": 0.0, "work_function_eV": 4.75, "binding_within_the_cluster_lifted_off_and_frozen_eV": 9.49, "binding_of_that_frozen_cluster_to_the_slab_eV": 13.99, "distance_to_its_periodic_image_ang": 5.5, "atoms_from_its_middle_ang": ["Au -2.28 0.25 0.00", "Au -0.25 2.28 0.00", "Au 0.25 -2.28 0.00", "Au 2.28 -0.25 0.00", "Au 2.53 2.53 0.00", "Au -2.53 -2.53 0.00"], "nearest_slab_atoms_ang": ["Cu 1.28 -1.28 -2.04", "Cu -1.28 1.28 -2.04", "Cu 3.79 3.79 -1.83", "Cu -3.79 -3.79 -1.83", "Cu -3.81 -1.20 -1.78", "Cu 1.20 3.81 -1.78", "Cu 3.81 1.20 -1.78", "Cu -1.20 -3.81 -1.78", "Cu -1.30 3.77 -1.84", "Cu -3.77 1.30 -1.84", "Cu 3.77 -1.30 -1.84", "Cu 1.30 -3.77 -1.84", "Cu 1.24 1.24 -1.88", "Cu -1.24 -1.24 -1.88"]}, "heaped": {"shape": "three-dimensional", "raised_atoms": 1, "distances_between_neighbours_ang": [2.72, 2.72, 2.76, 2.78, 2.85, 2.85, 2.89, 2.92, 2.92], "each_atom's_nearest_in_the_slab_ang": ["Cu 2.48, Cu 2.56, Cu 2.56, Cu 2.64", "Cu 2.49, Cu 2.55, Cu 2.62, Cu 2.66", "Cu 2.49, Cu 2.55, Cu 2.62, Cu 2.66", "Cu 2.49, Cu 2.71, Cu 2.71", "Cu 3.67", "Cu 2.50, Cu 2.60, Cu 2.60, Cu 2.71"], "heights_over_the_clean_slab's_highest_atom_but_H_ang": [1.82, 1.88, 1.88, 1.99, 3.75, 1.91], "largest_move_of_a_slab_atom_but_H_ang": 0.11, "bader_charge_e": -1.47, "atoms'_Hirshfeld_moments_muB": [0.0, 0.0, 0.0, 0.0, 0.0, 0.0], "moment_of_the_cell_muB": 0.0, "work_function_eV": 4.76, "binding_within_the_cluster_lifted_off_and_frozen_eV": 9.78, "binding_of_that_frozen_cluster_to_the_slab_eV": 12.77, "distance_to_its_periodic_image_ang": 5.6, "atoms_from_its_middle_ang": ["Au -2.95 2.95 -0.38", "Au 2.00 0.79 -0.33", "Au -0.79 -2.00 -0.33", "Au -0.91 0.91 -0.21", "Au 0.59 -0.59 1.55", "Au 2.06 -2.06 -0.30"], "nearest_slab_atoms_ang": ["Cu -1.85 1.85 -2.32", "Cu 3.22 1.91 -2.19", "Cu -1.91 -3.22 -2.19", "Cu 3.22 -3.22 -2.18", "Cu -1.93 -0.65 -2.17", "Cu 0.65 1.93 -2.17", "Cu -4.38 1.82 -2.17", "Cu -1.82 4.38 -2.17", "Cu 3.25 -0.65 -2.13", "Cu 0.65 -3.25 -2.13", "Cu -4.36 4.36 -2.12", "Cu 0.64 -0.64 -2.12"]}}, "lone_adatom": {"binding_against_the_free_atom_eV": {"r²SCAN+rVV10": 3.78, "RPBE": 2.66, "PBEsol": 3.65}, "in_r²SCAN+rVV10": {"each_atom's_nearest_in_the_slab_ang": ["Cu 2.53, Cu 2.53, Cu 2.54, Cu 2.54"], "heights_over_the_clean_slab's_highest_atom_but_H_ang": [1.8], "largest_move_of_a_slab_atom_but_H_ang": 0.06, "bader_charge_e": -0.4, "atoms'_Hirshfeld_moments_muB": [0.0], "moment_of_the_cell_muB": 0.0, "work_function_eV": 4.62}}, "free_atom's_unpaired_electrons": {"r²SCAN+rVV10": 1.0, "RPBE": 1.0, "PBEsol": 1.0}, "bulk_metal_cohesive_energy_eV": {"r²SCAN+rVV10": 3.82, "RPBE": 2.46, "PBEsol": 3.73}, "clean_slab_in_r²SCAN+rVV10": {"work_function_eV": 4.6}, "other_runs": "Those of the lone adatom, the clean slab and the other references are in this pair's record of two atoms, and each smaller cluster's in its own.", "notes_on_the_results": {"doubts": ["With 4, 5 and 6 Au a learned potential gave a lower structure that came too near its periodic image, such as an endless chain, so a larger cell may hold a lower and longer shape."]}, "run_times": ["search for a cluster's structures on the learned potential PET-MAD-S v1.6.0 (86 atoms): 745 s on 8 vCPUs (AMD EPYC).", "search for a cluster's structures on the learned potential PET-OMat-S v1.0.0 (86 atoms): 296 s on 8 vCPUs (AMD EPYC).", "r²SCAN+rVV10 points of a first look at a cluster (first steps chosen on PET-MAD-S v1.6.0, corrected to them), in the DFT code, 11 runs (86 atoms): 119 to 251 s each on 8 vCPUs (AMD EPYC 9755, Intel Xeon).", "r²SCAN+rVV10 points of a first look at a cluster (first steps chosen on PET-OMat-S v1.0.0, corrected to them), in the DFT code, 9 runs (86 atoms): 121 to 290 s each on 8 vCPUs (AMD EPYC 9755, Intel Xeon).", "r²SCAN+rVV10 points that relax a cluster, with the search for lower states (first steps chosen on PET-MAD-S v1.6.0, corrected to them), in the DFT code, 2 runs (86 atoms): 762 to 989 s each on 16 vCPUs (Intel Xeon, Intel Xeon 6975P-C).", "r²SCAN+rVV10 points that relax a cluster, with the search for lower states (first steps chosen on PET-OMat-S v1.0.0, corrected to them), in the DFT code (86 atoms): 784 s on 16 vCPUs (Intel Xeon 6975P-C).", "RPBE points that relax a cluster, with the search for lower states (first steps chosen on PET-MAD-S v1.6.0, corrected to them), in the DFT code (86 atoms): 291 s on 16 vCPUs (AMD EPYC).", "PBEsol points that relax a cluster, with the search for lower states (first steps chosen on PET-MAD-S v1.6.0, corrected to them), in the DFT code (86 atoms): 327 s on 16 vCPUs (AMD EPYC).", "r²SCAN+rVV10 single points of a cluster lifted off its slab, with the search for lower states, in the DFT code, 2 runs (6 atoms): 240 to 241 s each on 8 vCPUs (AMD EPYC 9755).", "RPBE points that relax a cluster, with the search for lower states (first steps chosen on PET-OMat-S v1.0.0, corrected to them), in the DFT code (86 atoms): 343 s on 16 vCPUs (Intel Xeon).", "PBEsol points that relax a cluster, with the search for lower states (first steps chosen on PET-OMat-S v1.0.0, corrected to them), in the DFT code (86 atoms): 511 s on 16 vCPUs (Intel Xeon)."]}